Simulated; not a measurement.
{"series": "Single impacts of Cl at 5 eV on amorphous SiO₂, along the normal, aimed at a point 0.1 Å from the highest atom of the first element in the host's formula", "what_changes": "the surface's ending or coverage, and with it the atoms at the aim", "about": "These values are gathered from the members' own records, and the series may have further members that aren't given here. A pair of members is compared in the methods that have both. The methods disagree on it if two put it in opposite orders, each by more than any stated margin, and it's otherwise too close to tell if one is within that margin. Signs are counted likewise. A percentage is null where the mean size is within the margin. Agreement between methods doesn't show that they're right.", "quantities": [{"quantity": "the share of its energy that the projectile takes away, in %", "methods_and_checks": ["Each value is from one trajectory of a neutral atom into a slab at rest, by Born–Oppenheimer dynamics in VASP in the functional that is named. It hasn't been checked against measurements. The periodic cells are small, which can change what leaves and the damage. Such cells were tested against much larger ones with Ar, on a learned potential. Where either cell lost an atom off its top, both lost as many in about 70%. The counts of broken bonds differed by 28% of their mean. Bonds are judged by distance."], "members": [{"member": "a rearranged form of amorphous SiO₂ with F", "note": "In r²SCAN: The Cl is reflected, and keeps 0.89 eV (17.7% of its energy). Nothing else leaves within 289 fs. No bond is left broken or new.", "r²SCAN": 17.7}, {"member": "amorphous SiO₂ with 1.4 free OH per nm²", "note": "In r²SCAN: The Cl is reflected, and keeps 0.13 eV (2.7% of its energy). Nothing else leaves within 477 fs. No bond is left broken or new. Its own record lists a doubt.", "r²SCAN": 2.7}]}, {"quantity": "the projectile's greatest depth beneath the top layer of Si atoms, in Å", "methods_and_checks": ["Each value is from one trajectory of a neutral atom into a slab at rest, by Born–Oppenheimer dynamics in VASP in the functional that is named. It hasn't been checked against measurements. That layer's height is the one above which the slab at rest has about one such atom per 30 Å²."], "members": [{"member": "a rearranged form of amorphous SiO₂ with F", "note": "Its highest Si, which is bonded to 3 O and 1 F, lies 1.1 Å above that layer, and its highest atom of any kind 2.3 Å.", "r²SCAN": -2.82}, {"member": "amorphous SiO₂ with 1.4 free OH per nm²", "note": "Its highest Si, which is bonded to 4 O, lies 0.7 Å above that layer, and its highest atom of any kind 1.8 Å. Its own record lists a doubt.", "r²SCAN": -2.47}]}, {"quantity": "the greatest kinetic energy of any of the slab's atoms, in eV", "methods_and_checks": ["Each value is from one trajectory of a neutral atom into a slab at rest, by Born–Oppenheimer dynamics in VASP in the functional that is named. It hasn't been checked against measurements."], "members": [{"member": "a rearranged form of amorphous SiO₂ with F", "r²SCAN": 2.27}, {"member": "amorphous SiO₂ with 1.4 free OH per nm²", "note": "Its own record lists a doubt.", "r²SCAN": 1.57}]}, {"quantity": "the potential energy at the step with the greatest force on the projectile, in eV", "methods_and_checks": ["Single points in VASP on structures from one r²SCAN trajectory for each member, counted from the slab at rest and the projectile far away. All the methods share those structures, and what an impact leaves is partly chance, so their agreement doesn't make a jump between members a trend. No such energy has been checked against a measurement."], "members": [{"member": "a rearranged form of amorphous SiO₂ with F", "r²SCAN": 1.61, "r²SCAN+rVV10": 1.54, "PBEsol": 1.29, "RPBE": 1.8}, {"member": "amorphous SiO₂ with 1.4 free OH per nm²", "note": "Its own record lists a doubt.", "r²SCAN": 2.5, "r²SCAN+rVV10": 2.39, "PBEsol": 2.06, "RPBE": 2.88}], "agreement": {"margin": 0.2, "all methods": {"on_each_member's_sign": {"agree": 2, "disagree": 0}, "on_each_pair's_order": {"agree": 1, "disagree": 0}}, "r²SCAN+rVV10 against r²SCAN": {"on_each_member's_sign": {"agree": 2, "disagree": 0}, "on_each_pair's_order": {"agree": 1, "disagree": 0}, "mean_difference": -0.09, "mean_absolute_difference_as_percent_of_the_mean_size": 4.4, "mean_absolute_difference_in_changes_between_members_as_percent_of_their_mean_size": 4.5}, "PBEsol against r²SCAN": {"on_each_member's_sign": {"agree": 2, "disagree": 0}, "on_each_pair's_order": {"agree": 1, "disagree": 0}, "mean_difference": -0.38, "mean_absolute_difference_as_percent_of_the_mean_size": 18.5, "mean_absolute_difference_in_changes_between_members_as_percent_of_their_mean_size": 13.5}, "RPBE against r²SCAN": {"on_each_member's_sign": {"agree": 2, "disagree": 0}, "on_each_pair's_order": {"agree": 1, "disagree": 0}, "mean_difference": 0.285, "mean_absolute_difference_as_percent_of_the_mean_size": 13.9, "mean_absolute_difference_in_changes_between_members_as_percent_of_their_mean_size": 21.3}}}]}